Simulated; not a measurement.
{"title": "Electromigration barriers: the Si antisite with a vacancy in TaSi2", "crystal": {"formula": "TaSi2", "structure": "C40", "space group": "P6_222 (180)", "r²SCAN conventional cell's edges in Å, and its angles": [4.777, 4.777, 6.557, 90.0, 90.0, 120.0]}, "method": "Plane-wave PAW DFT in our DFT code, in a periodic cell of 162 sites, at the perfect crystal's lattice at 0 K, with no spin–orbit coupling or zero-point energy. The learned potential PET-MAD proposed the starting structures, and gives none of the values. Structures and vibrations are r²SCAN's, without spin, with 0.25 eV of Gaussian smearing and k-points about 0.25 Å⁻¹ apart. Energies are single points on an interpolated mesh that is three times as fine, extrapolated from 0.15 eV of smearing to none, each with a search for lower electronic and magnetic states at 0.25 Å⁻¹. PBEsol and RPBE take those structures, scaled to their own volumes of the crystal. The smooth cutoff's middle is 360 eV in r²SCAN and 360 eV in the others. Each energy is corrected to zero pressure, by r²SCAN's stress and bulk modulus. The vibrations of the saddle of hop 8 were run separately, in 36 minutes on an H100, and aren't among its listed runs.", "lab_check": "This method missed its lab check. The main method differed from the measured values of 12 energies of vacancies' formation and migration by 12% on average; 5 elements' activation energies of self-diffusion by 3% on average; 5 elements' diffusion coefficients at high temperatures by a factor of 6.9 on average (all too low); 7 tracers' activation energies in compounds by 27% on average (5 too high); and 4 tracers' diffusion coefficients in compounds by a factor of 110 on average (all too low). Those are in Al, Co, Cu, Mo, MoSi2, Ni2Si, Ni3Al, NiAl, TiAl and W, and we found no firm value for Ru, Rh or Ir. Only the compounds' tracers were outside our limits. Compounds were taken as exactly stoichiometric, though a slight excess of one element can move their energies by more than these misses.", "our_tests": "In r²SCAN, in five or six crystals of high symmetry, cells of over twice the size moved 24 single defects' formation energies by 2% on average (0.13 eV at most), and 10 vacancies' barriers by 2% (0.08 eV). One of those cells' 9 searches for an interstitial missed its lowest form, by 0.2 eV. Denser k-points moved such energies by under 1% on average, and prefactors by up to threefold. A second search, on another potential, repeated 20 of 20 defects' barriers, and VASP's single points differed on 13 by under 1% on average (0.04 eV at most). A search can still miss a lower form or route. ", "about": "As this defect travels it carries 1 Si atom with it and 2 Ta atoms the other way. A migration barrier is the highest saddle of the lowest route found on which the defect advances without end, over the lowest form that has the same atoms, which needn't lie on that route. How much it carries depends on its number too, so the activation energy adds its formation energy, with atoms taken from or given to the bulk. That is an effective energy at 300 °C, with the chemical potentials that the bulk's single defects set at the exact composition. Rates are from classical harmonic transition-state theory, with the forms in equilibrium with each other, and are poor for barriers under about 0.15 eV. All methods use r²SCAN's vibrations of all the free atoms, in which any mode under 1.0 THz counts as that, but for a saddle's unstable one. Diffusion is that of a walk on the listed hops. A hop with no prefactor of its own takes that of r²SCAN's limiting one, and a form with no vibrations of its own takes the entropy of r²SCAN's lowest. The walk's count of parallel paths can be threefold off. The temperatures stand for a working chip, an accelerated test and the hottest step in making its wiring, at zero pressure. The current's force isn't calculated here. Lengths are in Å, volumes in Å³, charges in e and moments in μB. Directions have three indices. Bader charges are rough, and are left out where the program found their basins unstable.", "search": {"about": "The potential tried hops of near atoms of either element into an empty site, and of two in a chain where one alone fell back. The defect had to stay within about 5 Å across, with at most three further misplaced atoms or empty sites. It sought no saddle over 7 eV. r²SCAN screened the likely hops by single points, and refined the lowest routes by climbing-image elastic bands.", "on the potential": {"forms": 129, "elastic bands": 605}, "in r²SCAN": {"single points": 25, "relaxations": 13, "elastic bands": 17}}, "effective formation energy of its lowest form, eV": {"r²SCAN": 5.05, "PBEsol": 5.0, "RPBE": 4.52, "spread": "0.53 eV, or 11% of their mean size"}, "binding energy of form 1 against its parts far apart (Ta vacancy and Si on Ta's site), in eV, positive if bound": {"r²SCAN": 0.35, "PBEsol": 0.34, "RPBE": 0.31}, "supercell": [[0.0, 0.0, -13.1139], [-7.1649, -12.41, 0.0], [-14.3298, 0.0, 0.0]], "perfect crystal, in r²SCAN": {"Si": {"mean Bader charge": -0.47, "mean Bader volume": 14.7}, "Ta": {"mean Bader charge": 0.94, "mean Bader volume": 13.8}}, "forms, with energies over each method's lowest": [{"form": 1, "energy, eV": {"r²SCAN": 0.0, "PBEsol": 0.0, "RPBE": 0.0}, "in r²SCAN": {"parts": [{"part": "Ta vacancy", "neighbours": {"Si": "1 at 2.34, 1 at 2.44, 1 at 2.46, 1 at 2.48, 2 at 2.64, 2 at 2.67, 1 at 2.77, 1 at 2.80", "Ta": "1 at 3.24, 2 at 3.26, 1 at 3.29"}, "neighbours in the perfect cell": {"Si": "4 at 2.60, 4 at 2.72, 2 at 2.83", "Ta": "4 at 3.24"}, "neighbours' mean Bader charges": {"Si": -0.33, "Ta": 0.91}}, {"part": "Si on Ta's site", "neighbours": {"Si": "1 at 2.38, 1 at 2.50, 1 at 2.55, 1 at 2.58, 1 at 2.60, 1 at 2.74, 1 at 2.77, 1 at 3.02", "Ta": "1 at 2.76, 1 at 2.82"}, "Bader charge": -0.08, "Bader volume": 14.4}], "the parts' distances from each other, from an antisite's lattice site": [4.68], "other atoms far off any site, with that distance": [["Si", 0.71]], "structure": {"elements, in order": "Si109Ta52", "positions": [[-11.8979, -5.5067, -3.2581], [-15.584, -4.8056, -1.1156], [-12.853, -4.6633, -5.4585], [-14.2966, -7.0125, -3.2559], [-10.8323, -7.6401, -1.1776], [-12.9356, -7.6564, -5.3014], [-11.9518, -5.4554, -9.8233], [-15.5995, -4.8644, -7.6331], [-13.0751, -4.7934, -12.0124], [-14.3276, -6.9619, -9.8208], [-10.6847, -7.6303, -7.6334], [-13.2002, -7.6307, -12.0252], [-7.1775, -5.4693, -3.2824], [-10.8037, -4.7962, -1.0946], [-8.2904, -4.7932, -5.4607], [-9.6125, -7.0227, -3.2897], [-5.9234, -7.6223, -1.0918], [-8.4116, -7.6104, -5.4682], [-7.1685, -5.4476, -9.842], [-10.8008, -4.7728, -7.654], [-8.3068, -4.8001, -12.0254], [-9.5675, -6.963, -9.8285], [-5.9229, -7.6212, -7.6497], [-8.4402, -7.6194, -12.0253], [-9.5394, -1.3067, -3.2758], [-13.1942, -0.6588, -1.0972], [-10.6807, -0.6379, -5.4659], [-11.921, -2.8506, -3.2793], [-8.2959, -3.4805, -1.0889], [-10.7197, -3.4247, -5.4587], [-9.5479, -1.3005, -9.8398], [-13.1976, -0.6469, -7.6545], [-10.6854, -0.6511, -12.022], [-11.9364, -2.8247, -9.8411], [-8.2939, -3.473, -7.653], [-10.8092, -3.4841, -12.0262], [-16.643, -5.6027, -3.3388], [-6.0343, -4.8026, -1.1031], [-3.5006, -4.8622, -5.4874], [-4.7785, -6.981, -3.2816], [-15.4724, -7.6229, -1.0618], [-17.9725, -7.6147, -5.4665], [-16.7289, -5.4508, -9.8556], [-6.0313, -4.7937, -7.6531], [-3.519, -4.7995, -12.0261], [-4.7903, -6.9693, -9.8474], [-15.5542, -7.4997, -7.5864], [-17.9747, -7.6194, -12.0219], [-4.7709, -1.3024, -3.2797], [-8.4079, -0.655, -1.0901], [-5.9064, -0.6558, -5.4586], [-7.15, -2.8385, -3.281], [-3.5177, -3.5018, -1.1036], [-6.0063, -3.4924, -5.4708], [-4.7781, -1.3028, -9.8385], [-8.4159, -0.6334, -7.6482], [-5.9154, -0.6571, -12.0258], [-7.1633, -2.8244, -9.8374], [-3.5358, -3.4871, -7.6598], [-6.0338, -3.4853, -12.0273], [-14.2803, -9.554, -3.2909], [-17.9774, -8.9357, -1.0818], [-15.5176, -8.8943, -5.4435], [-16.6985, -11.083, -3.2832], [-13.0684, -11.7495, -1.0954], [-15.5717, -11.7234, -5.4551], [-14.3265, -9.5653, -9.8159], [-17.9874, -8.9244, -7.6534], [-15.4497, -8.9253, -12.021], [-16.7139, -11.0874, -9.8327], [-13.0794, -11.7405, -7.6537], [-15.5785, -11.7483, -12.0211], [-14.3277, -1.3192, -3.2836], [-3.6384, -0.6639, -1.1002], [-1.1297, -0.6619, -5.4645], [-2.3672, -2.861, -3.2779], [-13.0784, -3.4872, -1.1083], [-15.5671, -3.4428, -5.4557], [-14.3328, -1.3149, -9.8386], [-3.6413, -0.6545, -7.6439], [-1.1379, -0.6609, -12.0226], [-2.3861, -2.8361, -9.8396], [-13.0724, -3.4475, -7.6637], [-15.5809, -3.4905, -12.0288], [-9.6298, -9.5337, -3.2575], [-13.0444, -8.9008, -1.197], [-10.7993, -8.9123, -5.3818], [-11.9379, -11.0727, -3.2745], [-8.3107, -11.7561, -1.0958], [-10.8139, -11.7463, -5.4524], [-9.5701, -9.5833, -9.8385], [-13.213, -8.8635, -7.6261], [-10.6925, -8.9124, -12.0278], [-11.9421, -11.0855, -9.833], [-8.3086, -11.7527, -7.6452], [-10.8099, -11.7582, -12.0149], [-19.1132, -9.5832, -3.2798], [-8.4274, -8.9363, -1.0843], [-5.9056, -8.9209, -5.467], [-7.1866, -11.0916, -3.2713], [-17.8398, -11.7488, -1.0958], [-20.3662, -11.74, -5.4578], [-19.1137, -9.589, -9.8351], [-8.4362, -8.9306, -7.646], [-5.9137, -8.9304, -12.0211], [-7.1701, -11.1017, -9.8352], [-17.8536, -11.7416, -7.654], [-20.3659, -11.7595, -12.023], [-14.8634, -5.9435, -5.4404], [-13.1334, -6.1926, -1.067], [-15.5202, -6.2031, -12.0173], [-13.1607, -6.1676, -7.6014], [-11.9462, -8.2704, -9.8273], [-10.7102, -6.1743, -5.4889], [-8.3799, -6.2114, -1.1032], [-7.19, -8.2836, -3.277], [-10.7485, -6.2062, -12.0215], [-8.3587, -6.2018, -7.6548], [-7.1751, -8.2783, -9.8373], [-13.107, -2.0436, -5.4641], [-10.745, -2.0621, -1.0949], [-9.5346, -4.1266, -3.2658], [-13.137, -2.0691, -12.0242], [-10.7363, -2.0506, -7.6582], [-9.5531, -4.1356, -9.8369], [-5.9814, -6.2117, -5.4634], [-3.5888, -6.212, -1.0943], [-16.72, -8.293, -3.2374], [-5.9813, -6.2081, -12.0259], [-3.6043, -6.2148, -7.6934], [-16.7233, -8.2765, -9.8405], [-8.3361, -2.0525, -5.4638], [-5.964, -2.0795, -1.0966], [-4.7584, -4.1679, -3.293], [-8.3604, -2.0691, -12.0205], [-5.9721, -2.0621, -7.6507], [-4.7798, -4.1335, -9.8458], [-17.9271, -10.3432, -5.467], [-15.4983, -10.3433, -1.0952], [-7.1585, -0.011, -3.2729], [-17.9091, -10.3425, -12.0196], [-15.5384, -10.305, -7.6371], [-7.1629, 0.0111, -9.8341], [-3.5642, -2.1039, -5.462], [-1.195, -2.0759, -1.1004], [-14.3017, -4.1725, -3.3148], [-3.5848, -2.0766, -12.0262], [-1.1954, -2.0796, -7.6535], [-14.3327, -4.1338, -9.8315], [-13.1492, -10.3233, -5.4844], [-10.7494, -10.3578, -1.064], [-2.3851, -0.0225, -3.2861], [-13.1423, -10.337, -12.0215], [-10.7531, -10.3331, -7.6393], [-2.389, -0.006, -9.8329], [-8.3806, -10.3375, -5.4518], [-5.9742, -10.3461, -1.0917], [-11.9388, -0.0009, -3.279], [-8.3625, -10.3437, -12.0157], [-5.9874, -10.3427, -7.6504], [-11.9409, 0.0007, -9.8376]]}}}, {"form": 2, "energy, eV": {"r²SCAN": 0.16, "PBEsol": 0.18, "RPBE": 0.17}, "in r²SCAN": {"parts": ["Ta vacancy", "Si on Ta's site"], "the parts' distances from each other, from an antisite's lattice site": [4.68], "other atoms far off any site, with that distance": [["Si", 0.71]]}}, {"form": 3, "energy, eV": {"r²SCAN": 0.23, "PBEsol": 0.24, "RPBE": 0.23}, "in r²SCAN": {"parts": ["Ta vacancy", "Si on Ta's site"], "the parts' distances from each other, from an antisite's lattice site": [4.78], "other atoms far off any site, with that distance": [["Si", 0.78]]}}, {"form": 4, "energy, eV": {"r²SCAN": 0.31, "PBEsol": 0.31, "RPBE": 0.29}, "in r²SCAN": {"parts": ["Ta vacancy", "Si on Ta's site"], "the parts' distances from each other, from an antisite's lattice site": [4.78], "other atoms far off any site, with that distance": [["Si", 0.67]]}}, {"form": 5, "energy, eV": {"r²SCAN": 0.38, "PBEsol": 0.36, "RPBE": 0.35}, "in r²SCAN": {"parts": ["Ta vacancy", "Si on Ta's site"], "the parts' distances from each other, from an antisite's lattice site": [4.98], "other atoms far off any site, with that distance": [["Si", 0.69]]}}, {"form": 6, "energy, eV": {"r²SCAN": 0.73, "PBEsol": 0.82, "RPBE": 0.69}, "in r²SCAN": {"parts": ["Ta vacancy", "Si on Ta's site"], "the parts' distances from each other, from an antisite's lattice site": [4.78], "other atoms far off any site, with that distance": [["Si", 1.18], ["Si", 0.72]]}}, {"form": 7, "energy, eV": {"r²SCAN": 2.3, "PBEsol": 2.85, "RPBE": 2.42}, "in r²SCAN": {"parts": ["Ta vacancy", "Ta vacancy", {"part": "Si interstitial", "neighbours": {"Si": "1 at 2.20, 1 at 2.23, 2 at 2.25", "Ta": "1 at 2.60, 1 at 2.69"}}], "the parts' distances from each other": [4.98, 2.49, 5.27], "other atoms far off any site, with that distance": [["Si", 0.93]]}}, {"form": 8, "energy, eV": {"r²SCAN": 4.24, "PBEsol": 4.38, "RPBE": 3.99}, "in r²SCAN": {"parts": ["Ta vacancy", "Ta vacancy", "Si on Ta's site", "Ta on Si's site", {"part": "Si interstitial", "neighbours": {"Si": "1 at 2.21, 2 at 2.48, 2 at 2.57", "Ta": "1 at 2.49, 2 at 2.62"}}], "dumbbell": "Si and Si share Ta's site, 2.21 Å apart along about ⟨210⟩.", "the parts' distances from each other, from an antisite's lattice site": [4.78, 4.78, 2.72, 3.71, 4.78, 2.72, 3.71, 2.83, 1.29, 1.53], "other atoms far off any site, with that distance": [["Ta", 0.96], ["Si", 0.92], ["Si", 0.64]]}}, {"form": 9, "energy, eV": {"r²SCAN": 4.39, "PBEsol": 4.46, "RPBE": 4.05}, "in r²SCAN": {"parts": ["Ta vacancy", "Si on Ta's site"], "the parts' distances from each other, from an antisite's lattice site": [4.68], "other atoms far off any site, with that distance": [["Ta", 1.24], ["Si", 1.23], ["Si", 0.79]]}}], "hops, with energies likewise": [{"hop": 1, "from form": 4, "to form": 3, "moves": ["Si goes 1.45 Å along about ⟨210⟩"], "saddle, eV": {"r²SCAN": 0.51, "PBEsol": 0.43, "RPBE": 0.39}}, {"hop": 2, "from form": 4, "to form": 6, "moves": ["Si goes 1.23 Å along about ⟨210⟩, from Si's site to off the sites"], "saddle, eV": {"r²SCAN": 0.8, "PBEsol": 0.77, "RPBE": 0.71}, "note": "To within 0.15 Å, its saddle is also that of hop 3, and they share its rate in the diffusion."}, {"hop": 3, "from form": 6, "to form": 3, "moves": ["Si goes 1.53 Å along about ⟨210⟩, from off the sites to Si's site", "Si goes 1.5 Å along about ⟨210⟩"], "saddle, eV": {"r²SCAN": 0.8, "PBEsol": 0.77, "RPBE": 0.71}, "note": "To within 0.15 Å, its saddle is also that of hop 2, and they share its rate in the diffusion."}, {"hop": 4, "from form": 3, "to form": 3, "moves": ["Si goes 2.2 Å along about ⟨010⟩, from Si's site to Ta's site", "Si goes 1.91 Å along about ⟨210⟩, from Ta's site to Si's site"], "saddle, eV": {"r²SCAN": 1.28, "PBEsol": 1.34, "RPBE": 1.22}}, {"hop": 5, "from form": 1, "to form": 1, "moves": ["Si goes 2.42 Å, from Si's site to Si's site", "Si goes 2.07 Å along about ⟨210⟩, from Ta's site to Si's site", "Si goes 2.07 Å along about ⟨120⟩, from Si's site to Ta's site"], "saddle, eV": {"r²SCAN": 1.66, "PBEsol": 1.89, "RPBE": 1.69}}, {"hop": 6, "from form": 5, "to form": 7, "moves": ["Si goes 3.22 Å along about ⟨201⟩, from Ta's site to Si's site", "Si goes 1.81 Å along about ⟨121⟩, from Si's site to off the sites"], "saddle, eV": {"r²SCAN": 2.69, "PBEsol": 3.11, "RPBE": 2.7}}, {"hop": 7, "from form": 5, "to form": 7, "moves": ["Si goes 2.73 Å along about ⟨10-1⟩, from Ta's site to Si's site", "Si goes 1.84 Å along about ⟨12-1⟩, from Si's site to off the sites", "Si swings aside and back"], "saddle, eV": {"r²SCAN": 3.13, "PBEsol": 3.41, "RPBE": 3.05}}, {"hop": 8, "from form": 1, "to form": 9, "moves": ["Ta goes 1.71 Å, from Ta's site to off the sites", "Si goes 1.29 Å along about ⟨1-22⟩, from Si's site to off the sites", "Si goes 1.16 Å"], "saddle, eV": {"r²SCAN": 4.42, "PBEsol": 4.46, "RPBE": 4.09}, "r²SCAN Vineyard prefactor from form 1, THz": 37.0}, {"hop": 9, "from form": 5, "to form": 9, "moves": ["Ta goes 2.05 Å along about ⟨-121⟩, from Ta's site to off the sites", "Si goes 1.41 Å along about ⟨1-12⟩, from Si's site to off the sites", "Si goes 1.19 Å"], "saddle, eV": {"r²SCAN": 4.55, "PBEsol": 4.59, "RPBE": 4.2}, "r²SCAN Vineyard prefactor from form 1, THz": 14.0}, {"hop": 10, "from form": 6, "to form": 8, "moves": ["Ta goes 2.44 Å, from Ta's site to off the sites"], "saddle, eV": {"r²SCAN": 4.93, "PBEsol": 4.98, "RPBE": 4.58}, "r²SCAN Vineyard prefactor from form 1, THz": 21.0}], "directions": {"in the basal plane": {"the hops in one period of r²SCAN's route, each in some orientation and sense": [10, 10, 3, 4, 3, 10, 10, 3, 4, 3], "limiting hop": {"r²SCAN": 10, "PBEsol": 10, "RPBE": 10}, "migration barrier, eV": {"r²SCAN": 4.93, "PBEsol": 4.98, "RPBE": 4.58, "spread": "0.40 eV, or 8% of their mean size"}, "form 1 isn't on this route, whose barrier from its own lowest form is, in eV": {"r²SCAN": 4.7, "PBEsol": 4.74, "RPBE": 4.35}, "activation energy, with its formation, eV": {"r²SCAN": 9.98, "PBEsol": 9.97, "RPBE": 9.1, "spread": "0.88 eV, or 9% of their mean size"}, "r²SCAN migration volume": 11.5, "rates": {"r²SCAN unstable mode, i THz": 2.5, "r²SCAN Vineyard prefactor from form 1, in the fixed cell, THz": 21.0, "prefactor with thermal expansion, as used, THz": 1100.0, "log10 of the passages over one such saddle each way, per second, over the number of defects in the lowest form": {"100 °C": {"r²SCAN": -51.6, "PBEsol": -52.2, "RPBE": -46.8, "spread": 5.4}, "300 °C": {"r²SCAN": -28.3, "PBEsol": -28.7, "RPBE": -25.2, "spread": 3.5}, "400 °C": {"r²SCAN": -21.9, "PBEsol": -22.2, "RPBE": -19.2, "spread": 3.0}}}, "log10 of the defect's own diffusion coefficient at 300 °C, in cm²/s": {"r²SCAN": -44.5, "PBEsol": -44.9, "RPBE": -41.4}, "limiting saddle, in r²SCAN": {"moving atoms": [{"element": "Ta", "off the straight line": 0.3, "neighbours": {"Si": "2 at 2.49, 1 at 2.51, 1 at 2.53, 1 at 2.78, 1 at 2.93", "Ta": "1 at 2.74"}}], "structure": {"elements, in order": "Si109Ta52", "positions": [[-11.8602, -5.5416, -3.4406], [-15.6004, -4.777, -1.0454], [-14.2374, -5.6695, -5.3976], [-14.3554, -6.9317, -3.2596], [-10.6733, -7.6024, -1.1057], [-12.9247, -7.677, -5.5445], [-11.9283, -5.4175, -9.8493], [-15.5289, -4.8672, -7.6403], [-13.063, -4.7921, -12.024], [-14.3095, -6.9554, -9.8481], [-10.7387, -7.4938, -7.5498], [-13.1875, -7.6035, -12.0239], [-7.1819, -5.4353, -3.2613], [-10.8279, -4.7844, -1.1321], [-8.2534, -4.8146, -5.4512], [-9.6472, -6.8273, -3.3598], [-5.9286, -7.6122, -1.0851], [-8.5155, -7.5875, -5.4719], [-7.1583, -5.439, -9.8357], [-10.7179, -4.973, -7.5997], [-8.2991, -4.7826, -12.0182], [-9.5572, -6.9665, -9.8315], [-5.9267, -7.6433, -7.6435], [-8.4207, -7.6015, -12.0116], [-9.5571, -1.3024, -3.2856], [-13.2045, -0.6333, -1.0848], [-10.7006, -0.6939, -5.451], [-11.9898, -2.6335, -3.182], [-8.3017, -3.4706, -1.0882], [-10.3715, -3.6409, -5.6293], [-9.5589, -1.3129, -9.8389], [-13.1434, -0.7418, -7.5857], [-10.6857, -0.6397, -12.014], [-11.9041, -2.8169, -9.8755], [-8.2722, -3.4834, -7.6569], [-10.7913, -3.4901, -12.0376], [-16.7079, -5.4494, -3.2686], [-6.0366, -4.7805, -1.0789], [-3.561, -4.721, -5.4662], [-4.8159, -6.9287, -3.2535], [-15.4823, -7.6102, -1.086], [-18.2762, -7.793, -5.463], [-16.7295, -5.4451, -9.8233], [-6.0063, -4.7958, -7.6411], [-3.5192, -4.786, -12.0112], [-4.7663, -6.962, -9.8229], [-15.4486, -7.5878, -7.6437], [-17.9722, -7.6141, -12.0146], [-4.776, -1.3031, -3.2714], [-8.4106, -0.6421, -1.0937], [-5.902, -0.6512, -5.4653], [-7.1612, -2.8149, -3.2694], [-3.5335, -3.4743, -1.0786], [-6.0325, -3.4784, -5.4608], [-4.778, -1.3011, -9.8371], [-8.4255, -0.6602, -7.6585], [-5.9115, -0.6427, -12.0205], [-7.158, -2.8107, -9.8315], [-3.5268, -3.4758, -7.6548], [-6.0339, -3.4742, -12.0146], [-14.3281, -9.568, -3.2844], [-17.9688, -8.9095, -1.1016], [-15.4379, -8.9949, -5.466], [-16.7128, -11.0896, -3.2889], [-13.0756, -11.7441, -1.0939], [-15.6008, -11.766, -5.4712], [-14.3311, -9.5799, -9.8472], [-17.9633, -8.9768, -7.6714], [-15.4604, -8.9167, -12.0254], [-16.7228, -11.1022, -9.8405], [-13.0737, -11.7534, -7.6566], [-15.5838, -11.7472, -12.025], [-14.2487, -1.3707, -3.3607], [-3.6368, -0.6411, -1.0903], [-1.0731, -0.6657, -5.482], [-2.4002, -2.8106, -3.252], [-13.0633, -3.4809, -1.0622], [-15.6254, -3.47, -5.4236], [-14.3291, -1.2855, -9.8329], [-3.6248, -0.6495, -7.6478], [-1.1339, -0.6473, -12.0182], [-2.3765, -2.8236, -9.8312], [-13.1242, -3.3331, -7.8294], [-15.5901, -3.4625, -12.0294], [-9.5555, -9.5754, -3.2606], [-13.1946, -8.9086, -1.0856], [-10.6543, -8.8641, -5.44], [-11.93, -11.0827, -3.2828], [-8.2965, -11.7538, -1.0925], [-10.7905, -11.742, -5.4653], [-9.5611, -9.5656, -9.8339], [-13.1956, -8.9278, -7.6751], [-10.6902, -8.9068, -12.0255], [-11.9355, -11.0839, -9.8339], [-8.3026, -11.7545, -7.6654], [-10.8028, -11.7453, -12.0191], [-19.1381, -9.5736, -3.2859], [-8.4305, -8.9027, -1.0884], [-6.0508, -9.0058, -5.4643], [-7.1755, -11.0777, -3.2619], [-17.8479, -11.7392, -1.0888], [-20.3869, -11.8211, -5.4532], [-19.1142, -9.5888, -9.8371], [-8.4126, -8.9374, -7.6629], [-5.908, -8.9181, -12.0189], [-7.1629, -11.1029, -9.8417], [-17.8617, -11.7862, -7.6472], [-20.3564, -11.7475, -12.0234], [-16.2699, -6.6168, -5.47], [-13.1266, -6.1873, -1.0997], [-11.9445, -8.2651, -3.2486], [-15.5242, -6.1989, -12.0098], [-13.1267, -6.1604, -7.69], [-11.9325, -8.2626, -9.8328], [-8.3677, -6.1917, -1.0912], [-7.1961, -8.2441, -3.2764], [-10.7418, -6.1922, -12.0309], [-8.3302, -6.2089, -7.6782], [-7.1598, -8.2695, -9.8384], [-12.8436, -3.5533, -5.3598], [-10.7371, -2.0449, -1.073], [-9.5348, -4.1157, -3.2583], [-13.1332, -2.0562, -12.0197], [-10.7573, -2.0792, -7.6431], [-9.5467, -4.1342, -9.8258], [-6.0041, -6.2167, -5.453], [-3.5999, -6.194, -1.0828], [-16.7392, -8.2311, -3.3327], [-5.9629, -6.1979, -12.0123], [-3.5626, -6.2411, -7.5945], [-16.7136, -8.2763, -9.8325], [-8.3139, -2.0461, -5.467], [-5.9684, -2.0599, -1.0886], [-4.783, -4.1235, -3.2655], [-8.3566, -2.0591, -12.0185], [-5.9482, -2.0679, -7.651], [-4.7724, -4.1234, -9.8323], [-17.9349, -10.3671, -5.4713], [-15.5153, -10.333, -1.0996], [-7.1567, 0.021, -3.2807], [-17.9112, -10.3285, -12.0235], [-15.5171, -10.3515, -7.6647], [-7.1671, 0.0115, -9.8357], [-3.5795, -2.0658, -5.4568], [-1.1873, -2.0562, -1.097], [-14.3691, -4.1607, -3.1658], [-3.5865, -2.0581, -12.0146], [-1.1777, -2.0894, -7.6487], [-14.3451, -4.1406, -9.8785], [-13.149, -10.344, -5.4734], [-10.7449, -10.3336, -1.0847], [-2.3716, -0.0102, -3.2839], [-13.1328, -10.3327, -12.0247], [-10.7511, -10.319, -7.6409], [-2.3896, 0.0075, -9.8379], [-8.3817, -10.35, -5.4641], [-5.9738, -10.3236, -1.0864], [-11.9373, 0.0397, -3.2517], [-8.3604, -10.3303, -12.0224], [-5.975, -10.3716, -7.6554], [-11.9462, 0.0072, -9.8414]]}}}, "along c": {"the hops in one period of r²SCAN's route, each in some orientation and sense": [9, 8, 5, 8, 9, 7, 6, 9, 8, 5, 8, 9, 7, 6, 9, 8, 5, 8, 9, 7, 6, 9, 8, 5, 8, 9, 7, 6, 9, 8, 5, 8, 9, 7, 6, 9, 8, 5, 8, 9, 7, 6], "limiting hop": {"r²SCAN": 9, "PBEsol": 9, "RPBE": 9}, "migration barrier, eV": {"r²SCAN": 4.55, "PBEsol": 4.59, "RPBE": 4.2, "spread": "0.39 eV, or 9% of their mean size"}, "activation energy, with its formation, eV": {"r²SCAN": 9.6, "PBEsol": 9.59, "RPBE": 8.72, "spread": "0.87 eV, or 9% of their mean size"}, "r²SCAN migration volume": 11.8, "rates": {"r²SCAN unstable mode, i THz": 1.8, "r²SCAN Vineyard prefactor from form 1, in the fixed cell, THz": 14.0, "prefactor with thermal expansion, as used, THz": 900.0, "log10 of the passages over one such saddle each way, per second, over the number of defects in the lowest form": {"100 °C": {"r²SCAN": -46.5, "PBEsol": -47.1, "RPBE": -41.8, "spread": 5.3}, "300 °C": {"r²SCAN": -25.0, "PBEsol": -25.4, "RPBE": -22.0, "spread": 3.4}, "400 °C": {"r²SCAN": -19.1, "PBEsol": -19.4, "RPBE": -16.5, "spread": 2.9}}}, "log10 of the defect's own diffusion coefficient at 300 °C, in cm²/s": {"r²SCAN": -41.0, "PBEsol": -41.4, "RPBE": -38.0}, "limiting saddle, in r²SCAN": {"moving atoms": [{"element": "Ta", "off the straight line": 0.16, "neighbours": {"Si": "1 at 2.45, 1 at 2.47, 1 at 2.49, 1 at 2.63, 1 at 2.64, 2 at 2.78"}}, {"element": "Si", "off the straight line": 0.02, "neighbours": {"Si": "1 at 2.20, 1 at 2.32, 1 at 2.60, 1 at 2.86", "Ta": "1 at 2.47, 2 at 2.64"}}, {"element": "Si", "off the straight line": 0.03, "neighbours": {"Si": "1 at 2.20, 1 at 2.24, 1 at 2.28, 1 at 2.73", "Ta": "1 at 2.67"}}], "structure": {"elements, in order": "Si109Ta52", "positions": [[-11.9129, -5.258, -3.2344], [-15.5245, -4.8009, -1.0845], [-13.0315, -4.7213, -5.4844], [-14.9391, -6.5216, -4.1375], [-10.8561, -7.6087, -1.1399], [-13.0133, -7.6723, -5.4492], [-11.9511, -5.4417, -9.8381], [-15.5987, -4.611, -7.8292], [-13.1134, -4.9431, -12.1469], [-14.2887, -6.964, -9.8777], [-10.6808, -7.624, -7.6339], [-13.1054, -7.4945, -12.0802], [-7.1838, -5.4713, -3.2733], [-10.8325, -4.803, -1.0417], [-8.316, -4.8021, -5.4476], [-9.6198, -7.0024, -3.2695], [-5.9133, -7.6184, -1.0859], [-8.4257, -7.6088, -5.4557], [-7.156, -5.4536, -9.8263], [-10.8122, -4.8043, -7.6436], [-8.3024, -4.8077, -12.0153], [-9.5541, -6.9687, -9.8156], [-5.9024, -7.6177, -7.6393], [-8.4191, -7.6216, -12.0204], [-9.5465, -1.317, -3.2652], [-13.1891, -0.6648, -1.0949], [-10.6897, -0.6553, -5.4627], [-11.9324, -2.7607, -3.2852], [-8.3117, -3.4919, -1.0726], [-10.8055, -3.471, -5.4611], [-9.5446, -1.3123, -9.8298], [-13.1903, -0.643, -7.6571], [-10.6792, -0.6601, -12.0085], [-11.9328, -2.8364, -9.8433], [-8.2944, -3.4838, -7.6394], [-10.7961, -3.4805, -12.0016], [-16.7538, -5.4059, -3.2138], [-6.0341, -4.8078, -1.0898], [-3.5204, -4.7651, -5.4634], [-4.7692, -6.9633, -3.2662], [-15.2653, -7.5327, -1.1337], [-18.0339, -7.6657, -5.4375], [-16.7241, -5.4756, -9.8691], [-6.0231, -4.7989, -7.6414], [-3.5211, -4.7921, -12.0255], [-4.7602, -6.9646, -9.829], [-15.3857, -7.77, -7.772], [-17.9545, -7.6179, -12.0291], [-4.7741, -1.3015, -3.2657], [-8.4167, -0.6686, -1.0764], [-5.9067, -0.651, -5.4481], [-7.1654, -2.8358, -3.2638], [-3.4984, -3.4972, -1.0852], [-6.0268, -3.4911, -5.4594], [-4.7718, -1.3142, -9.8267], [-8.4115, -0.6711, -7.6425], [-5.908, -0.6682, -12.0088], [-7.1583, -2.8352, -9.8239], [-3.5502, -3.4623, -7.6527], [-6.0304, -3.4904, -12.011], [-14.382, -9.6772, -3.277], [-17.9377, -8.9261, -1.076], [-15.4931, -9.0058, -5.4416], [-16.723, -11.1091, -3.2676], [-13.0619, -11.7757, -1.0795], [-15.5863, -11.76, -5.4515], [-14.3157, -9.585, -9.8515], [-17.9644, -8.9435, -7.6527], [-15.443, -8.9085, -12.0628], [-16.7101, -11.1031, -9.8345], [-13.0679, -11.752, -7.6383], [-15.5764, -11.7673, -12.0025], [-14.3264, -1.3039, -3.2761], [-3.6303, -0.6617, -1.0856], [-1.1323, -0.648, -5.4548], [-2.3838, -2.7925, -3.2651], [-13.0581, -3.541, -1.0983], [-15.5969, -3.4348, -5.4443], [-14.3171, -1.3106, -9.841], [-3.6364, -0.6492, -7.6434], [-1.1293, -0.6551, -12.0166], [-2.3799, -2.8125, -9.8523], [-13.0709, -3.4648, -7.6612], [-15.5793, -3.4918, -12.0407], [-9.6073, -9.5498, -3.2509], [-13.1326, -9.0749, -1.0047], [-10.7876, -8.9217, -5.401], [-11.9142, -11.122, -3.259], [-8.2969, -11.7499, -1.0912], [-10.8004, -11.7398, -5.4516], [-9.5469, -9.5815, -9.8346], [-13.1559, -8.9556, -7.6564], [-10.6753, -8.9135, -12.0209], [-11.9256, -11.1013, -9.8137], [-8.2973, -11.7298, -7.6424], [-10.7958, -11.7619, -12.0032], [-19.1066, -9.5759, -3.2715], [-8.4403, -8.9274, -1.0855], [-5.9182, -8.9317, -5.4576], [-7.1783, -11.0803, -3.2643], [-17.8523, -11.7637, -1.0823], [-20.3679, -11.747, -5.4597], [-19.1045, -9.5892, -9.8349], [-8.4231, -8.9266, -7.641], [-5.904, -8.93, -12.0177], [-7.156, -11.0975, -9.832], [-17.853, -11.7574, -7.6505], [-20.3571, -11.7647, -12.0216], [-15.6123, -6.1401, -6.1936], [-13.0541, -7.4396, -2.8323], [-15.5176, -6.2023, -12.0074], [-13.1626, -6.1989, -7.6507], [-11.9289, -8.2863, -9.8311], [-10.7646, -6.1904, -5.4463], [-8.3844, -6.2171, -1.1003], [-7.1832, -8.2768, -3.271], [-10.7258, -6.2164, -11.9831], [-8.3555, -6.205, -7.6417], [-7.1515, -8.2693, -9.828], [-13.1231, -2.0358, -5.4756], [-10.7529, -2.0699, -1.0778], [-9.5559, -4.1271, -3.2548], [-13.1361, -2.0859, -12.0311], [-10.7384, -2.0692, -7.6521], [-9.5469, -4.1427, -9.8208], [-5.9801, -6.2113, -5.452], [-3.5796, -6.2045, -1.0815], [-16.6921, -8.2797, -3.2451], [-5.968, -6.2124, -12.0143], [-3.5373, -6.217, -7.6306], [-16.7129, -8.2974, -9.8635], [-8.3569, -2.0732, -5.4524], [-5.9575, -2.092, -1.0847], [-4.7745, -4.139, -3.2716], [-8.3558, -2.0766, -12.006], [-5.9679, -2.067, -7.6372], [-4.7708, -4.1392, -9.8349], [-17.9259, -10.3592, -5.4569], [-15.5253, -10.377, -1.07], [-7.1595, -0.0064, -3.2581], [-17.9023, -10.3447, -12.0141], [-15.5123, -10.3712, -7.6539], [-7.1552, -0.0007, -9.8198], [-3.5848, -2.0617, -5.4545], [-1.1943, -2.0534, -1.0841], [-14.309, -4.109, -3.2846], [-3.5857, -2.0708, -12.0193], [-1.203, -2.032, -7.6538], [-14.2965, -4.1204, -9.8928], [-13.1216, -10.3246, -5.4421], [-10.733, -10.37, -1.0534], [-2.3814, -0.0029, -3.2724], [-13.1166, -10.3595, -11.9895], [-10.7253, -10.3427, -7.648], [-2.3773, -0.0014, -9.8265], [-8.3766, -10.3318, -5.4453], [-5.9609, -10.3396, -1.0846], [-11.9389, 0.0152, -3.2804], [-8.3481, -10.3439, -12.016], [-5.9693, -10.3348, -7.6455], [-11.9373, -0.0054, -9.8378]]}}}}, "for reference, copper's vacancy, calculated alike": {"migration barrier, eV": {"r²SCAN": 0.81, "PBEsol": 0.82, "RPBE": 0.69}, "activation energy, with its formation, eV": {"r²SCAN": 1.96, "PBEsol": 2.07, "RPBE": 1.68}}, "doubts": ["Some of these results are doubtful; see the notes after them."], "notes_on_the_results": {"doubts": ["The potential's search left paths untried or unsettled that might be lower."]}, "run_times": ["r²SCAN relaxation of the crystal, and its stresses in each functional, in our DFT code (9 atoms): 90 s on 16 vCPUs (AMD EPYC).", "r²SCAN relaxation in our DFT code (162 atoms): 30 s on 16 vCPUs (AMD EPYC).", "r²SCAN single point, with a search for lower electronic states, in our DFT code, 18 runs (161 to 162 atoms): 32 to 67 s each on one H200.", "PBEsol single point, with a search for lower electronic states, in our DFT code, 18 runs (161 to 162 atoms): 20 to 36 s each on one H200.", "RPBE single point, with a search for lower electronic states, in our DFT code, 17 runs (161 to 162 atoms): 20 to 27 s each on one H200.", "r²SCAN vibrations in our DFT code, 5 runs (161 to 162 atoms): 19 to 1,967 s each on one H200.", "search for forms and paths on a learned potential (161 atoms): 9,311 s on 16 vCPUs (Intel Xeon).", "r²SCAN single points on proposed structures in our DFT code, 3 runs (161 atoms): 392 to 481 s each on 16 vCPUs (AMD EPYC).", "r²SCAN single points on proposed structures in our DFT code, 2 runs (161 atoms): 9 to 23 s each on one H200.", "r²SCAN relaxation in our DFT code, 13 runs (161 atoms): 10 to 16 s each on one H200.", "r²SCAN climbing-image elastic band in our DFT code, 17 runs (161 atoms): 25 to 61 s each on one H200.", "r²SCAN single point, with a search for lower electronic states, in our DFT code, 2 runs (161 atoms): 34 to 40 s each on one H100.", "PBEsol single point, with a search for lower electronic states, in our DFT code, 2 runs (161 atoms): 19 to 21 s each on one H100.", "RPBE single point, with a search for lower electronic states, in our DFT code, 3 runs (161 atoms): 24 to 25 s each on one H100."]}